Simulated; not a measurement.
{"material": "R-3m Bi(0001) on Fd-3m C(111)", "family": "metals on semiconductors and insulators", "design": {"substrate": "C", "film": "Bi", "fit": 1}, "method": "One abrupt interface between two stoichiometric slabs in vacuum, at 0 K, with the film strained to the substrate. Indices are on the axes of each space group's standard setting. Each crystal was relaxed beforehand in r²SCAN+rVV10 in VASP. The learned potential PET-MAD ranked its faces and endings, and with D3 chose the arrangement, and but for magnetic metals and some other magnets set the film's thinning and inner displacements and each slab's far face, which DFT holds as they are. r²SCAN+rVV10 in our DFT code (PAW, 480 eV, dipole correction) relaxed up to 6 Å on each side of the interface, and the same atoms of each slab alone, for up to three pairs of endings. The values are those of the pair with the highest work of separation less the cost of its two cuts, which is the potential's less what the bare slabs gain in DFT. Band edges are those of the unstrained bulk crystals in HSE06, plus any spin–orbit shift from r²SCAN in VASP, lined up by the atoms' potentials in each slab's middle, and followed to the interface along any field there.", "check_against_measurements": {"summary": "The barriers were compared with published measurements on 249 pairs, whatever face was measured and with a pair's two barriers related by its measured gap, and were 0.45 eV off for electrons and 0.53 for holes (root mean square), with the largest misses on wide gaps. Their differences between two substrates under one metal beat predicting none, though for electrons only narrowly without the gaps of over 5 eV, but those between two metals on one substrate didn't: they were 0.44 eV off against 0.38, though 70% of those measured at 0.2 eV or more had the right sign. The works were compared with those of 62 pairs, mostly from liquid drops on ceramics or glass and then raised by 28% (the median by which the solid metals' calculated surface energies exceed their liquids' measured surface tensions), and were 0.76 J/m² too high on average, most of all on nitrides, SiC and diamond, and their differences were worse than predicting none (1.04 against 0.54 J/m²). The dipole is unchecked. Where two metals' barriers were calculated to differ by 0.65 eV or more, the measured difference was typically a third of that, so a ranking of metals is the calculation's, and may not hold in real contacts. The 25 electron barriers that were calculated at 0.6 eV or less, with 1.5 eV or more for holes, were 0.5 eV too low on average. About a fifth of the library was added after this comparison: most of its magnets, ordered alloys and semimetals, every crystal of over 24 atoms, and those with Pr, Nd or a noble gas. Eleven electron barriers with those metals, seven of them Cr's, were then 0.77 eV off, or 0.43 without Cr on BN, which was 2.2 eV too low. Three more were stopped unfinished.", "properties": {"electron barrier": {"bar": "missed, with an error in a change of substrate of 0.63 eV, against a bar of 0.40 and 1.31 for predicting no change", "least_change_taken_as_resolved": "0.65 eV"}, "hole barrier": {"bar": "missed, with an error in a change of substrate of 0.80 eV, against a bar of 0.40 and 1.71 for predicting no change", "least_change_taken_as_resolved": "0.8 eV"}}, "failed": {"a barrier's change between two metals on one substrate": "an error of 0.44 eV, against a bar of 0.40 and 0.38 for predicting no change", "work of separation": "an error in a change of 1.04 J/m², against a bar of 0.45 and 0.54 for predicting no change"}}, "known_limit": "Against measurements of liquid metals on crystals with a gap, this method's works of separation did worse than predicting no change. They are those of ideal, clean faces, and can be many times the measured ones, above all on diamond, SiC and nitrides. Our DFT code often warns that a k-mesh, which is shifted off Γ, lacks the crystal's symmetry. For 107 bulk crystals with that warning, the HSE06 gaps were within 0.1 eV of VASP's. Its effect on the slabs is untested.", "warnings": ["Nothing tests how far the two crystals would react in time, or whether this interface could be grown. Other faces, endings or oxygen contents can give very different values."], "caution": "Some of these results are doubtful; see the notes after them.", "substrate": {"formula": "C", "space_group": "Fd-3m", "lattice_lengths_A": [3.559, 3.559, 3.559], "face": "(111)", "cells_in_the_ending": 1, "outer_planes_before_relaxing": "C, C at 0.5 Å, C at 2.1 Å, C at 2.6 Å", "hse06_gap_eV": 5.3, "r2scan_rvv10_gap_without_spin_orbit_coupling_eV": 4.34, "spin_orbit_coupling_included": false, "bare_ionisation_energy_eV": 6.39, "bare_electron_affinity_eV": 1.09}, "film": {"formula": "Bi", "space_group": "R-3m", "lattice_lengths_A": [4.524, 4.524, 12.052], "face": "(0001)", "cells_in_the_ending": 1, "outer_planes_before_relaxing": "Bi, Bi at 1.6 Å", "note": "The lattice lengths are the unstrained crystal's, and the bare levels the strained film's.", "bare_work_function_eV": 4.14}, "fit": "4 cells of Bi(0001) on 13 of C(111), with [11-20] along [3-41], in 71.3 Å² and 219 atoms; the film is strained by +0.3% and +0.3% in the plane and −0.2% along its normal", "values": {"electron_barrier_eV": 4.18, "hole_barrier_eV": 1.13, "shortest_distance_across_A": 2.4}, "standard_errors": {}, "definitions": {"electron_barrier_eV": "The substrate's conduction edge less the Fermi level.", "hole_barrier_eV": "The Fermi level less the substrate's valence edge.", "shortest_distance_across_A": "The shortest distance between an atom of the substrate and one of the film."}, "search": ["the learned potential PET-MAD, with D3's dispersion, relaxed 32 placings, and has a work of separation of 1.08 J/m² for this one", "C ends, before relaxing and in one cell of its face, in C, C at 0.5 Å, C at 2.1 Å, C at 2.6 Å", "Bi ends, before relaxing and in one cell of its face, in Bi, Bi at 1.6 Å", "the far face of C, away from the interface, is capped with hydrogen, which the count of atoms includes"], "bonding": "shortest distance across 2.40 Å (Bi–C, the film's atom first); contacts within 1.17 times their covalent radii and 0.7 Å of both atoms' shortest: Bi–C 19.6 per nm² at 2.40–2.56 Å", "structure": {"cell_A": [[-2.516, 8.717, 0.0], [-6.291, -6.538, 0.0], [0.0, 0.0, 40.32]], "symbols": "C C C C C C C C C C C C C C H C C C C C C C C C C C C C C H C C C C C C C C C C C C C C H C C C C C C C C C C C C C C H C C C C C C C C C C C C C C H C C C C C C C C C C C C C C H C C C C C C C C C C C C C C H C C C C C C C C C C C C C C H C C C C C C C C C C C C C C H C C C C C C C C C C C C C C H C C C C C C C C C C C C C C H C C C C C C C C C C C C C C H C C C C C C C C C C C C C C H Bi Bi Bi Bi Bi Bi Bi Bi Bi Bi Bi Bi Bi Bi Bi Bi Bi Bi Bi Bi Bi Bi Bi Bi", "substrate_atoms": 195, "positions_from_the_learned_potential_A": [[-3.77, -3.63, 8.32], [-5.03, -2.91, 8.81], [-5.03, -2.91, 10.35], [-5.03, -4.36, 10.86], [-5.03, -4.36, 12.4], [-3.77, -3.63, 12.91], [-3.77, -3.63, 14.45], [-5.03, -2.91, 14.97], [-5.03, -2.91, 16.51], [-5.03, -4.36, 17.02], [-5.03, -4.37, 18.58], [-3.78, -3.64, 19.09], [-3.77, -3.63, 20.71], [-5.05, -2.89, 21.11], [-3.77, -3.63, 7.22], [-5.03, -1.45, 8.32], [-6.29, -0.73, 8.81], [-6.29, -0.73, 10.35], [-6.29, -2.18, 10.86], [-6.29, -2.18, 12.4], [-5.03, -1.45, 12.91], [-5.03, -1.45, 14.45], [-6.29, -0.73, 14.97], [-6.29, -0.73, 16.51], [-6.29, -2.18, 17.02], [-6.29, -2.18, 18.56], [-5.03, -1.44, 19.06], [-5.04, -1.45, 20.63], [-6.3, -0.76, 21.08], [-5.03, -1.45, 7.22], [-6.29, 0.73, 8.32], [-7.55, 1.45, 8.81], [-7.55, 1.45, 10.35], [-7.55, -0.0, 10.86], [-7.55, -0.0, 12.4], [-6.29, 0.73, 12.91], [-6.29, 0.73, 14.45], [-7.55, 1.45, 14.97], [-7.55, 1.45, 16.51], [-7.55, -0.0, 17.02], [-7.55, 0.0, 18.56], [-6.29, 0.72, 19.07], [-6.28, 0.7, 20.67], [-7.55, 1.42, 21.16], [-6.29, 0.73, 7.22], [-2.52, -1.45, 8.32], [-3.77, -0.73, 8.81], [-3.77, -0.73, 10.35], [-3.77, -2.18, 10.86], [-3.77, -2.18, 12.4], [-2.52, -1.45, 12.91], [-2.52, -1.45, 14.45], [-3.77, -0.73, 14.97], [-3.77, -0.73, 16.51], [-3.77, -2.18, 17.02], [-3.77, -2.18, 18.58], [-2.52, -1.45, 19.08], [-2.52, -1.44, 20.72], [-3.8, -0.71, 21.1], [-2.51, -1.45, 7.22], [-3.77, 0.73, 8.32], [-5.03, 1.45, 8.81], [-5.03, 1.45, 10.35], [-5.03, -0.0, 10.86], [-5.03, -0.0, 12.4], [-3.77, 0.73, 12.91], [-3.77, 0.73, 14.45], [-5.03, 1.45, 14.97], [-5.03, 1.45, 16.51], [-5.03, -0.0, 17.02], [-5.03, 0.01, 18.56], [-3.77, 0.73, 19.05], [-3.76, 0.73, 20.6], [-5.0, 1.43, 21.13], [-3.77, 0.73, 7.22], [-5.03, 2.91, 8.32], [-6.29, 3.63, 8.81], [-6.29, 3.63, 10.35], [-6.29, 2.18, 10.86], [-6.29, 2.18, 12.4], [-5.03, 2.91, 12.91], [-5.03, 2.91, 14.45], [-6.29, 3.63, 14.97], [-6.29, 3.63, 16.51], [-6.29, 2.18, 17.02], [-6.29, 2.18, 18.59], [-5.04, 2.91, 19.09], [-5.02, 2.91, 20.74], [-6.3, 3.63, 21.19], [-5.03, 2.91, 7.22], [-1.26, 0.73, 8.32], [-2.52, 1.45, 8.81], [-2.52, 1.45, 10.35], [-2.52, -0.0, 10.86], [-2.52, -0.0, 12.4], [-1.26, 0.73, 12.91], [-1.26, 0.73, 14.45], [-2.52, 1.45, 14.97], [-2.52, 1.45, 16.51], [-2.52, -0.0, 17.02], [-2.52, -0.0, 18.55], [-1.26, 0.72, 19.02], [-1.26, 0.73, 20.54], [-2.49, 1.44, 21.07], [-1.26, 0.73, 7.22], [-2.52, 2.91, 8.32], [-3.77, 3.63, 8.81], [-3.77, 3.63, 10.35], [-3.77, 2.18, 10.86], [-3.77, 2.18, 12.4], [-2.52, 2.91, 12.91], [-2.52, 2.91, 14.45], [-3.77, 3.63, 14.97], [-3.77, 3.63, 16.51], [-3.77, 2.18, 17.02], [-3.78, 2.18, 18.57], [-2.51, 2.91, 19.07], [-2.51, 2.92, 20.73], [-3.77, 3.67, 21.11], [-2.51, 2.91, 7.22], [-3.77, 5.08, 8.32], [-5.03, 5.81, 8.81], [-5.03, 5.81, 10.35], [-5.03, 4.36, 10.86], [-5.03, 4.36, 12.4], [-3.77, 5.09, 12.91], [-3.77, 5.09, 14.45], [-5.03, 5.81, 14.97], [-5.03, 5.81, 16.51], [-5.03, 4.36, 17.02], [-5.04, 4.35, 18.57], [-3.78, 5.08, 19.03], [-3.78, 5.08, 20.54], [-5.0, 5.8, 21.1], [-3.77, 5.08, 7.22], [-7.55, 2.91, 8.32], [-6.29, -5.09, 8.81], [-6.29, -5.09, 10.35], [-8.81, 2.18, 10.86], [0.0, 0.0, 12.4], [-7.55, 2.91, 12.91], [-7.55, 2.91, 14.45], [-6.29, -5.09, 14.97], [-6.29, -5.09, 16.51], [0.0, 0.0, 17.02], [-2.52, 8.71, 18.55], [-7.55, 2.89, 19.09], [-7.56, 2.9, 20.71], [-6.32, -5.09, 21.08], [-7.55, 2.91, 7.22], [-6.29, -3.63, 8.32], [-1.26, 3.63, 8.81], [-1.26, 3.63, 10.35], [-1.26, 2.18, 10.86], [-1.26, 2.18, 12.4], [-6.29, -3.63, 12.91], [-6.29, -3.63, 14.45], [-1.26, 3.63, 14.97], [-1.26, 3.63, 16.51], [-1.26, 2.18, 17.02], [-1.26, 2.18, 18.55], [-6.29, -3.64, 19.06], [-6.29, -3.63, 20.62], [-1.23, 3.65, 21.11], [-6.29, -3.63, 7.22], [-7.55, -1.45, 8.32], [-2.52, 5.81, 8.81], [-2.52, 5.81, 10.35], [-2.52, 4.36, 10.86], [-2.52, 4.36, 12.4], [-7.55, -1.45, 12.91], [-7.55, -1.45, 14.45], [-2.52, 5.81, 14.97], [-2.52, 5.81, 16.51], [-2.52, 4.36, 17.02], [-2.52, 4.36, 18.55], [-7.56, -1.45, 19.05], [-7.56, -1.45, 20.63], [-2.54, 5.8, 21.04], [-7.55, -1.45, 7.22], [-2.52, 7.26, 8.32], [-1.26, -0.73, 8.81], [-1.26, -0.73, 10.35], [-3.77, 6.54, 10.86], [-3.77, 6.54, 12.4], [-2.52, 7.26, 12.91], [-2.52, 7.26, 14.45], [-1.26, -0.73, 14.97], [-1.26, -0.73, 16.51], [-3.77, 6.54, 17.02], [-3.78, 6.54, 18.56], [-2.52, 7.27, 19.06], [-2.53, 7.26, 20.66], [-1.25, -0.69, 21.08], [-2.51, 7.26, 7.22], [-2.13, 0.91, 33.1], [-5.91, -4.9, 31.51], [-2.76, 7.8, 28.96], [-2.16, 0.82, 27.33], [-4.57, 0.36, 23.28], [-7.59, 1.04, 23.54], [-3.39, 5.27, 33.1], [-7.17, -0.54, 31.51], [-1.5, 3.44, 28.96], [-3.43, 5.28, 27.35], [-6.53, 3.85, 23.66], [-6.29, -2.37, 23.16], [-5.28, -2.36, 33.1], [-2.76, -1.63, 31.51], [-5.91, 4.53, 28.96], [-5.24, -2.36, 27.34], [-3.93, 2.81, 25.17], [-3.66, 5.21, 23.1], [-6.54, 2.0, 33.1], [-4.02, 2.73, 31.51], [-4.65, 0.17, 28.96], [-6.47, 2.0, 27.32], [-2.82, -1.64, 25.2], [-1.3, 0.75, 23.15]], "relaxed_positions_A": [[-3.77, -3.63, 8.32], [-5.03, -2.91, 8.81], [-5.03, -2.91, 10.35], [-5.03, -4.36, 10.86], [-5.03, -4.36, 12.4], [-3.77, -3.63, 12.91], [-3.77, -3.63, 14.45], [-5.03, -2.91, 14.97], [-5.03, -2.91, 16.51], [-5.03, -4.36, 17.02], [-5.03, -4.36, 18.58], [-3.78, -3.63, 19.1], [-3.77, -3.63, 20.73], [-5.06, -2.89, 21.12], [-3.77, -3.63, 7.22], [-5.03, -1.45, 8.32], [-6.29, -0.73, 8.81], [-6.29, -0.73, 10.35], [-6.29, -2.18, 10.86], [-6.29, -2.18, 12.4], [-5.03, -1.45, 12.91], [-5.03, -1.45, 14.45], [-6.29, -0.73, 14.97], [-6.29, -0.73, 16.51], [-6.29, -2.18, 17.02], [-6.29, -2.18, 18.56], [-5.03, -1.45, 19.06], [-5.03, -1.45, 20.63], [-6.3, -0.76, 21.09], [-5.03, -1.45, 7.22], [-6.29, 0.73, 8.32], [-7.55, 1.45, 8.81], [-7.55, 1.45, 10.35], [-7.55, -0.0, 10.86], [-7.55, 0.0, 12.4], [-6.29, 0.73, 12.91], [-6.29, 0.73, 14.45], [-7.55, 1.45, 14.97], [-7.55, 1.45, 16.51], [-7.55, 0.0, 17.02], [-7.55, 0.0, 18.57], [-6.29, 0.72, 19.09], [-6.29, 0.71, 20.7], [-7.55, 1.42, 21.17], [-6.29, 0.73, 7.22], [-2.52, -1.45, 8.32], [-3.77, -0.73, 8.81], [-3.77, -0.73, 10.35], [-3.77, -2.18, 10.86], [-3.77, -2.18, 12.4], [-2.52, -1.45, 12.91], [-2.52, -1.45, 14.45], [-3.77, -0.73, 14.97], [-3.77, -0.73, 16.51], [-3.77, -2.18, 17.02], [-3.77, -2.18, 18.58], [-2.52, -1.45, 19.08], [-2.52, -1.44, 20.72], [-3.79, -0.72, 21.08], [-2.51, -1.45, 7.22], [-3.77, 0.73, 8.32], [-5.03, 1.45, 8.81], [-5.03, 1.45, 10.35], [-5.03, -0.0, 10.86], [-5.03, 0.0, 12.4], [-3.77, 0.73, 12.91], [-3.77, 0.73, 14.45], [-5.03, 1.45, 14.97], [-5.03, 1.45, 16.51], [-5.03, 0.0, 17.02], [-5.03, 0.0, 18.57], [-3.77, 0.73, 19.06], [-3.76, 0.73, 20.63], [-5.01, 1.43, 21.13], [-3.77, 0.73, 7.22], [-5.03, 2.91, 8.32], [-6.29, 3.63, 8.81], [-6.29, 3.63, 10.35], [-6.29, 2.18, 10.86], [-6.29, 2.18, 12.4], [-5.03, 2.91, 12.91], [-5.03, 2.91, 14.45], [-6.29, 3.63, 14.97], [-6.29, 3.63, 16.51], [-6.29, 2.18, 17.02], [-6.29, 2.18, 18.59], [-5.04, 2.91, 19.1], [-5.03, 2.91, 20.74], [-6.3, 3.63, 21.19], [-5.03, 2.91, 7.22], [-1.26, 0.73, 8.32], [-2.52, 1.45, 8.81], [-2.52, 1.45, 10.35], [-2.52, -0.0, 10.86], [-2.52, 0.0, 12.4], [-1.26, 0.73, 12.91], [-1.26, 0.73, 14.45], [-2.52, 1.45, 14.97], [-2.52, 1.45, 16.51], [-2.52, 0.0, 17.02], [-2.52, -0.0, 18.55], [-1.26, 0.73, 19.02], [-1.26, 0.73, 20.53], [-2.5, 1.44, 21.06], [-1.26, 0.73, 7.22], [-2.52, 2.91, 8.32], [-3.77, 3.63, 8.81], [-3.77, 3.63, 10.35], [-3.77, 2.18, 10.86], [-3.77, 2.18, 12.4], [-2.52, 2.91, 12.91], [-2.52, 2.91, 14.45], [-3.77, 3.63, 14.97], [-3.77, 3.63, 16.51], [-3.77, 2.18, 17.02], [-3.78, 2.18, 18.58], [-2.52, 2.91, 19.08], [-2.51, 2.91, 20.71], [-3.77, 3.67, 21.11], [-2.51, 2.91, 7.22], [-3.77, 5.08, 8.32], [-5.03, 5.81, 8.81], [-5.03, 5.81, 10.35], [-5.03, 4.36, 10.86], [-5.03, 4.36, 12.4], [-3.77, 5.09, 12.91], [-3.77, 5.09, 14.45], [-5.03, 5.81, 14.97], [-5.03, 5.81, 16.51], [-5.03, 4.36, 17.02], [-5.04, 4.36, 18.57], [-3.78, 5.08, 19.03], [-3.78, 5.09, 20.54], [-5.0, 5.81, 21.1], [-3.77, 5.08, 7.22], [-7.55, 2.91, 8.32], [-6.29, -5.09, 8.81], [-6.29, -5.09, 10.35], [-8.81, 2.18, 10.86], [0.0, 0.0, 12.4], [-7.55, 2.91, 12.91], [-7.55, 2.91, 14.45], [-6.29, -5.09, 14.97], [-6.29, -5.09, 16.51], [0.0, 0.0, 17.02], [-2.51, 8.72, 18.56], [-7.55, 2.9, 19.1], [-7.56, 2.89, 20.72], [-6.32, -5.09, 21.07], [-7.55, 2.91, 7.22], [-6.29, -3.63, 8.32], [-1.26, 3.63, 8.81], [-1.26, 3.63, 10.35], [-1.26, 2.18, 10.86], [-1.26, 2.18, 12.4], [-6.29, -3.63, 12.91], [-6.29, -3.63, 14.45], [-1.26, 3.63, 14.97], [-1.26, 3.63, 16.51], [-1.26, 2.18, 17.02], [-1.26, 2.18, 18.55], [-6.29, -3.64, 19.06], [-6.29, -3.64, 20.61], [-1.24, 3.64, 21.1], [-6.29, -3.63, 7.22], [-7.55, -1.45, 8.32], [-2.52, 5.81, 8.81], [-2.52, 5.81, 10.35], [-2.52, 4.36, 10.86], [-2.52, 4.36, 12.4], [-7.55, -1.45, 12.91], [-7.55, -1.45, 14.45], [-2.52, 5.81, 14.97], [-2.52, 5.81, 16.51], [-2.52, 4.36, 17.02], [-2.52, 4.36, 18.55], [-7.56, -1.45, 19.06], [-7.56, -1.45, 20.62], [-2.54, 5.8, 21.04], [-7.55, -1.45, 7.22], [-2.52, 7.26, 8.32], [-1.26, -0.73, 8.81], [-1.26, -0.73, 10.35], [-3.77, 6.54, 10.86], [-3.77, 6.54, 12.4], [-2.52, 7.26, 12.91], [-2.52, 7.26, 14.45], [-1.26, -0.73, 14.97], [-1.26, -0.73, 16.51], [-3.77, 6.54, 17.02], [-3.78, 6.54, 18.56], [-2.52, 7.27, 19.08], [-2.53, 7.27, 20.68], [-1.26, -0.68, 21.1], [-2.51, 7.26, 7.22], [-2.07, 0.87, 33.07], [-5.84, -4.94, 31.48], [-2.69, 7.76, 28.94], [-2.07, 0.78, 27.29], [-4.59, 0.49, 23.3], [-7.56, 1.06, 23.62], [-3.32, 5.23, 33.07], [-7.1, -0.58, 31.48], [-1.44, 3.4, 28.94], [-3.36, 5.25, 27.32], [-6.57, 3.85, 23.68], [-6.31, -2.3, 23.08], [-5.21, -2.4, 33.07], [-2.7, -1.67, 31.48], [-5.84, 4.49, 28.94], [-5.17, -2.44, 27.27], [-3.91, 2.85, 25.2], [-3.7, 5.17, 23.06], [-6.47, 1.96, 33.07], [-3.95, 2.69, 31.48], [-4.58, 0.13, 28.94], [-6.41, 1.94, 27.29], [-2.72, -1.57, 25.23], [-1.29, 0.74, 23.09]], "largest_force_eV_per_A": 0.074}, "notes_on_the_results": {"warnings": ["Alone, the slab of C has states deep in its gap, as a face that isn't fully reconstructed does. Its bare levels, the dipole and the work may therefore be far from a real surface's, and so may the line-up where the crystals hardly bond.", "Bi has few states at its Fermi level, which its faces, strain or doping can therefore move, and it's calculated without spin–orbit coupling.", "The joined cell has rearranged, moving an atom of Bi in Bi by 3.3 Å, and another search could end elsewhere."]}, "run_times": ["structure search with the learned potential PET-MAD and D3 (219 atoms): 579 s on 16 vCPUs (Intel Xeon).", "r²SCAN+rVV10 potentials and edges of a bulk crystal in our DFT code (2 atoms): 7 s on 16 vCPUs (AMD EPYC).", "HSE06 band edges of a bulk crystal in our DFT code (2 atoms): 4 s on 16 vCPUs (AMD EPYC).", "r²SCAN+rVV10 relaxation of a slab in our DFT code, 4 runs (24 to 219 atoms): 38 to 680 s each on 16 vCPUs (AMD EPYC).", "r²SCAN+rVV10 single point of a slab in our DFT code, 2 runs (195 to 219 atoms): 140 to 361 s each on 60 vCPUs (AMD EPYC).", "r²SCAN+rVV10 single point of a slab in our DFT code (24 atoms): 122 s on 16 vCPUs (AMD EPYC)."]}